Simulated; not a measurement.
{"formula": "Pb4Y3BiO14", "space_group": "R-3m", "property": "effective masses", "method": {"name": "r²SCAN without spin–orbit coupling or phonons, as the bare bands' conductivity masses, averaged over each edge's carriers at 300 K", "program": "The DFT code and BoltzTraP2 26.3.1", "known_error": "In our tests against HSE06 with spin–orbit coupling, r²SCAN's mean masses were 8% off for the electrons of 12 semiconductors and 13% off for the holes of nine, which were mostly too light."}, "notes": ["A carrier's mass is the harmonic mean over directions.", "The distance to the next band is the least at one k-point, among the states within 0.1 eV of the edge.", "Coordinates of k are in the reciprocal axes of the conventional cell.", "The remaining notes are on the crystal's structure and ground state.", "The gap in r²SCAN is typically 20 to 30% too narrow, by our tests."], "values": {"electron_mass_mₑ": 0.59, "electron_masses_by_direction_mₑ": {"in the ab plane": 0.67, "along c": 0.48}, "electron_density_of_states_mass_mₑ": 0.58, "effective_density_of_conduction_states_at_300_K_per_cm3": 1.1e+19, "conduction_bottom_at": "Γ", "distance_to_the_next_conduction_band_eV": 1.88, "hole_mass_mₑ": 1.7, "hole_masses_by_direction_mₑ": {"in the ab plane": 3.8, "along c": 0.81}, "hole_density_of_states_mass_mₑ": 3.8, "effective_density_of_valence_states_at_300_K_per_cm3": 1.8e+20, "valence_top_at": "zone-boundary point k = (0, 0, 1.5)", "distance_to_the_next_valence_band_eV": 0.0}, "structure": {"cell": {"a": 7.592, "c": 18.523}, "sites": [["Pb", "3a", 0, 0, 0], ["Pb", "9d", 0.5, 0, 0.5], ["Y", "9e", 0.5, 0, 0], ["Bi", "3b", 0, 0, 0.5], ["O", "6c", 0, 0, 0.3708], ["O", "18h", 0.1454, 0.8546, 0.2004], ["O", "18h", 0.1474, 0.8526, 0.9488]], "relaxed_in": "r²SCAN", "starting_structure": "a guess, made by putting other elements into another crystal's structure, and relaxing or resizing it with learned potentials"}, "ground_state": {"method": "r²SCAN", "program": "dft", "energy_above_hull_meV_per_atom": 4, "magnetic_order": "none"}, "run_times": {"this_property": ["r²SCAN single point with band energies, 6 runs (22 atoms, 3×3×3 k-mesh): from 7 s (bands at 32 k-points) to 33 s (bands at 225 k-points) on 16 vCPUs, summing to 1.9 min.", "BoltzTraP2, band interpolation and Boltzmann transport (22 atoms, 6 bands, 668 irreducible k-points): 24 s on 4 vCPUs (AMD EPYC).", "Together these used 32 vCPU-minutes."]}}